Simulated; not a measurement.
{"formula": "Ca4Zn3F14", "space_group": "P-62m", "property": "infrared spectrum", "method": {"name": "r²SCAN, from the harmonic vibrations at Γ and the Born charges", "program": "dft", "known_error": "In our tests of r²SCAN on 200 measured infrared and Raman lines of 41 crystals, half of the frequencies were within 1.6% and nine in ten within 7%, soft ones worst, but no intensity was compared with a measurement."}, "notes": ["By symmetry, the optical modes are 6A1′ + 7E″, seen in Raman spectra alone; 7A2″, seen in infrared spectra alone; 13E′, seen in both Raman and infrared spectra; and 3A1″ + 4A2′, seen in neither.", "Only a few kinds of bond are examined in naming a mode's motion, so it may also stretch others.", "The lines are at their harmonic, transverse frequencies, and a negative one is imaginary. Stability away from Γ wasn't calculated. Intensities are areas, averaged over directions and for a mole of the formula as it's written. A relative one has the largest as 100, and is null where symmetry forbids the line. Brackets give the direction of the field that is absorbed. Only the main shares of the kinetic energy are given.", "The remaining notes are on the crystal's structure and ground state.", "The gap of a halide in r²SCAN is typically 25 to 35% too narrow, by our tests."], "caution": "Some of these results are doubtful; see the notes after them.", "structure": {"cell": {"a": 6.436, "c": 6.964}, "sites": [["Ca", "2c", "1/3", "2/3", 0], ["Ca", "2e", 0, 0, 0.2288], ["Zn", "3g", 0.4128, 0, 0.5], ["F", "2d", "1/3", "2/3", 0.5], ["F", "3f", 0.7365, 0, 0], ["F", "3g", 0.7671, 0, 0.5], ["F", "6i", 0.3862, 0, 0.2192]], "relaxed_in": "r²SCAN", "starting_structure": "a guess, made by putting other elements into another crystal's structure, and relaxing or resizing it with learned potentials"}, "values": {"infrared_active_lines": 20, "strongest_line_cm-1": 181, "its_intensity_km_per_mol": 1482, "total_intensity_km_per_mol": 5394, "highest_polar_longitudinal_frequency_cm-1": 544, "lines": [{"frequency_cm-1": -12, "symmetry": "A1″", "relative_intensity": null, "raman_active": false, "kinetic_energy": "F 99%"}, {"frequency_cm-1": 86, "symmetry": "A2″ (∥ c)", "relative_intensity": 12, "raman_active": false, "kinetic_energy": "F 86%"}, {"frequency_cm-1": 97, "symmetry": "A1′", "relative_intensity": null, "raman_active": true, "kinetic_energy": "Zn 97%", "motion": "stretches Zn–F"}, {"frequency_cm-1": 103, "symmetry": "E′ (⊥ c)", "relative_intensity": 16, "raman_active": true, "kinetic_energy": "Zn 45%, F 32%, Ca 24%"}, {"frequency_cm-1": 106, "symmetry": "E″", "relative_intensity": null, "raman_active": true, "kinetic_energy": "F 63%, Ca 23%"}, {"frequency_cm-1": 117, "symmetry": "E′ (⊥ c)", "relative_intensity": 39, "raman_active": true, "kinetic_energy": "Zn 70%, F 21%", "motion": "stretches Zn–F"}, {"frequency_cm-1": 124, "symmetry": "A1″", "relative_intensity": null, "raman_active": false, "kinetic_energy": "Ca 96%"}, {"frequency_cm-1": 148, "symmetry": "A2′", "relative_intensity": null, "raman_active": false, "kinetic_energy": "F 100%"}, {"frequency_cm-1": 151, "symmetry": "E″", "relative_intensity": null, "raman_active": true, "kinetic_energy": "Zn 51%, F 46%"}, {"frequency_cm-1": 157, "symmetry": "A2″ (∥ c)", "relative_intensity": 12, "raman_active": false, "kinetic_energy": "Ca 62%, F 38%"}, {"frequency_cm-1": 181, "symmetry": "E′ (⊥ c)", "relative_intensity": 100, "raman_active": true, "kinetic_energy": "Ca 54%, F 39%"}, {"frequency_cm-1": 186, "symmetry": "A2″ (∥ c)", "relative_intensity": 3, "raman_active": false, "kinetic_energy": "F 42%, Ca 37%, Zn 21%"}, {"frequency_cm-1": 188, "symmetry": "E′ (⊥ c)", "relative_intensity": 5, "raman_active": true, "kinetic_energy": "F 61%, Ca 35%"}, {"frequency_cm-1": 191, "symmetry": "A1′", "relative_intensity": null, "raman_active": true, "kinetic_energy": "F 99%"}, {"frequency_cm-1": 194, "symmetry": "E″", "relative_intensity": null, "raman_active": true, "kinetic_energy": "F 62%, Ca 35%"}, {"frequency_cm-1": 203, "symmetry": "E″", "relative_intensity": null, "raman_active": true, "kinetic_energy": "F 63%, Ca 31%"}, {"frequency_cm-1": 206, "symmetry": "A2′", "relative_intensity": null, "raman_active": false, "kinetic_energy": "F 88%", "motion": "stretches Zn–F"}, {"frequency_cm-1": 208, "symmetry": "E′ (⊥ c)", "relative_intensity": 12, "raman_active": true, "kinetic_energy": "F 53%, Ca 45%"}, {"frequency_cm-1": 219, "symmetry": "E″", "relative_intensity": null, "raman_active": true, "kinetic_energy": "F 93%"}, {"frequency_cm-1": 229, "symmetry": "E′ (⊥ c)", "relative_intensity": 16, "raman_active": true, "kinetic_energy": "Ca 61%, F 39%"}, {"frequency_cm-1": 248, "symmetry": "A2″ (∥ c)", "relative_intensity": 2, "raman_active": false, "kinetic_energy": "F 77%"}, {"frequency_cm-1": 252, "symmetry": "A1″", "relative_intensity": null, "raman_active": false, "kinetic_energy": "F 97%"}, {"frequency_cm-1": 258, "symmetry": "E′ (⊥ c)", "relative_intensity": 1, "raman_active": true, "kinetic_energy": "F 80%"}, {"frequency_cm-1": 262, "symmetry": "E′ (⊥ c)", "relative_intensity": 0, "raman_active": true, "kinetic_energy": "F 91%"}, {"frequency_cm-1": 275, "symmetry": "A2″ (∥ c)", "relative_intensity": 48, "raman_active": false, "kinetic_energy": "F 55%, Ca 32%"}, {"frequency_cm-1": 280, "symmetry": "E′ (⊥ c)", "relative_intensity": 5, "raman_active": true, "kinetic_energy": "F 85%", "motion": "stretches Zn–F"}, {"frequency_cm-1": 303, "symmetry": "A1′", "relative_intensity": null, "raman_active": true, "kinetic_energy": "Ca 81%, F 17%"}, {"frequency_cm-1": 306, "symmetry": "A2′", "relative_intensity": null, "raman_active": false, "kinetic_energy": "Zn 51%, F 49%"}, {"frequency_cm-1": 311, "symmetry": "E″", "relative_intensity": null, "raman_active": true, "kinetic_energy": "F 97%"}, {"frequency_cm-1": 324, "symmetry": "E′ (⊥ c)", "relative_intensity": 30, "raman_active": true, "kinetic_energy": "F 75%, Ca 20%"}, {"frequency_cm-1": 337, "symmetry": "A2″ (∥ c)", "relative_intensity": 16, "raman_active": false, "kinetic_energy": "F 86%"}, {"frequency_cm-1": 342, "symmetry": "A2′", "relative_intensity": null, "raman_active": false, "kinetic_energy": "F 63%, Zn 37%"}, {"frequency_cm-1": 345, "symmetry": "A1′", "relative_intensity": null, "raman_active": true, "kinetic_energy": "F 95%"}, {"frequency_cm-1": 382, "symmetry": "E′ (⊥ c)", "relative_intensity": 1, "raman_active": true, "kinetic_energy": "F 97%", "motion": "stretches Zn–F"}, {"frequency_cm-1": 393, "symmetry": "A1′", "relative_intensity": null, "raman_active": true, "kinetic_energy": "F 99%", "motion": "stretches Zn–F"}, {"frequency_cm-1": 416, "symmetry": "E″", "relative_intensity": null, "raman_active": true, "kinetic_energy": "F 75%, Zn 24%", "motion": "stretches Zn–F"}, {"frequency_cm-1": 432, "symmetry": "A2″ (∥ c)", "relative_intensity": 24, "raman_active": false, "kinetic_energy": "F 75%, Zn 24%", "motion": "stretches Zn–F"}, {"frequency_cm-1": 450, "symmetry": "A1′", "relative_intensity": null, "raman_active": true, "kinetic_energy": "F 88%", "motion": "stretches Zn–F"}, {"frequency_cm-1": 515, "symmetry": "E′ (⊥ c)", "relative_intensity": 20, "raman_active": true, "kinetic_energy": "F 87%", "motion": "stretches Zn–F"}, {"frequency_cm-1": 524, "symmetry": "E′ (⊥ c)", "relative_intensity": 0, "raman_active": true, "kinetic_energy": "F 98%", "motion": "stretches Zn–F"}]}, "ground_state": {"method": "r²SCAN", "program": "dft", "energy_above_hull_meV_per_atom": 46, "magnetic_order": "none"}, "notes_on_the_results": {"notes": ["The Born charges, as means over directions and each element's atoms, are 2.40 for Ca, 2.26 for Zn and −1.17 for F. A line's dipole needn't follow from the mean Born charges, since their principal values run from −1.41 to −0.72 for F.", "The lowest vibration at Γ, at 12i cm⁻¹, is too near zero to tell whether the crystal would distort."]}, "run_times": {"this_property": ["r²SCAN DFPT Γ-point phonons, permittivity and Born charges with their ground state (21 atoms, 4×4×4 k-mesh, further k-points of its own for the field's response): 35 s on 16 vCPUs (AMD EPYC)."]}}